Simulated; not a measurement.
{"subject": "Segregation of Ti to the Σ11 (332)[1-10] symmetric tilt boundary of Cu (fcc)", "series": ["Guests at the Σ11 (332)[1-10] symmetric tilt boundary of Cu (fcc), in which the guest changes", "Ti at the grain boundaries of Cu (fcc), in which the boundary changes", "Ti at the Σ11 (332)[1-10] symmetric tilt boundary of fcc metals, in which the host changes"], "method": "Plane-wave PAW r²SCAN, at a cutoff of 450 eV, with no spin–orbit coupling, zero-point energy or entropy. The periodic cell has 248 sites and one guest for every 1.20 nm² of the boundary, 10.1 Å from its images. Its size is fixed, and its second boundary, whose atoms are held, is 12.1 Å away. The learned potential PET-MAD proposed forms at the boundary from 25 starts. r²SCAN relaxed 6 of those forms, mostly the likeliest to be lowest. The perfect crystal, in a cell of 108 sites, was searched likewise. The starts had the guest both on sites and in holes, and an atom that it replaces goes to the perfect crystal. A guest beside a vacancy wasn't tried, and a large one may lie lower there. Relaxations ran to 0.015 eV/Å, looser than the program's default, on 4 k-points with a Gaussian smearing of 0.25 eV. Each energy is a single point on 21 k-points, at a smearing of 0.15 eV, with a search for lower electronic states, extrapolated to no smearing. In those the program solves a few k-points and interpolates to the rest, which isn't its default, and the search's trials take a coarser mesh. The other cells' meshes are about as dense. The other methods are such single points on r²SCAN's lowest structures, scaled to their own volume of Cu: PBEsol (360 eV, lengths × 0.9964) and RPBE (360 eV, lengths × 1.0269). Neighbours are an element's atoms up to 1.25 times as far as its nearest. A segregation energy is a form's energy less that of the guest's lowest form in the perfect crystal, so a negative one means that the boundary binds it. Whether the guest would dissolve or precipitate isn't tested.", "known_errors": "In our tests on 14 cases in metals, twice the area moved the lowest segregation energy by 0.04 eV on average (6% of the mean size, and at most 0.20 eV), and the change in the work of separation by 0.05 eV on average (5% of the mean size, and at most 0.39 eV). Harder searches on other potentials found a form over 0.05 eV lower, in the bulk or at the boundary, in none of 40 random cases, and on the faces in 1 of 40.", "lab_check": "This sort missed its lab check, of segregation energies in metals. Differences between guests' enthalpies in one metal were off by 0.43 eV, or 139% of their measured size. The median of three of our higher-energy boundaries stood for a polycrystal. Ours is the lowest site's energy at 0 K, while a measurement is made hot, and averages over many sites.", "clean_boundary": {"method": "r²SCAN", "crystal": "fcc", "sigma": 11, "disorientation_deg": 50.48, "energy_J_m2": 0.771, "excess_volume_A": 0.24, "work_of_separation_J_m2": 2.65, "roomiest_hole_radius_A": 2.02, "roomiest_hole_radius_in_the_bulk_A": 1.79, "repeat_in_coincidence_cells": 1, "found_by": "A search of 1,352 trials on interatomic potentials, ranked by the learned PET-MAD, varied the grains' slide, the boundary's number of atoms and its repeat, at the crystal's composition. r²SCAN relaxed the lowest candidates, and this is the lowest of those that ended soundly, or the simplest that ties with it."}, "in_the_perfect_crystal": [{"form": "in place of Cu", "r²SCAN": {"site_without_the_guest": {"neighbours": "12 Cu at a mean 2.53 Å", "Voronoi_volume_A3": 11.4}, "guest_to_neighbours_A": {"Cu": [2.57, 2.57, 2.57, 2.57, 2.57, 2.57, 2.57, 2.57, 2.57, 2.57, 2.57, 2.57]}, "guest_Voronoi_volume_A3": 12.0, "largest_move_of_the_host_A": 0.04, "guest_Bader_charge_e": 1.39, "guest_Hirshfeld_moment_muB": 0.0}, "PBEsol": {"guest_Hirshfeld_moment_muB": 0.0}, "RPBE": {"guest_Hirshfeld_moment_muB": 0.0}}], "at_the_boundary": [{"form": "in place of Cu, 1.5 Å from the plane (the roomiest site)", "such_places_per_nm2": 6.67, "r²SCAN": {"site_without_the_guest": {"neighbours": "12 Cu at a mean 2.63 Å", "Voronoi_volume_A3": 12.9}, "guest_to_neighbours_A": {"Cu": [2.54, 2.54, 2.57, 2.57, 2.62, 2.62, 2.69, 2.69, 2.78, 2.78, 2.82, 2.92, 2.97]}, "guest_Voronoi_volume_A3": 13.6, "largest_move_of_the_host_A": 0.1, "guest_Bader_charge_e": 1.41, "guest_Hirshfeld_moment_muB": 0.0, "segregation_energy_eV": -0.31}, "PBEsol": {"guest_Hirshfeld_moment_muB": 0.0}, "RPBE": {"guest_Hirshfeld_moment_muB": 0.0}}, {"form": "in place of Cu, 1.1 Å from the plane", "such_places_per_nm2": 6.67, "r²SCAN": {"site_without_the_guest": {"neighbours": "11 Cu at a mean 2.56 Å", "Voronoi_volume_A3": 12.4}, "guest_to_neighbours_A": {"Cu": [2.38, 2.55, 2.55, 2.59, 2.59, 2.67, 2.67, 2.71, 2.71, 2.73, 2.78]}, "guest_Voronoi_volume_A3": 13.6, "largest_move_of_the_host_A": 0.25, "guest_Bader_charge_e": 1.41, "guest_Hirshfeld_moment_muB": 0.0, "segregation_energy_eV": -0.19}}, {"form": "in place of Cu, 3.6 Å from the plane", "such_places_per_nm2": 6.67, "r²SCAN": {"site_without_the_guest": {"neighbours": "12 Cu at a mean 2.56 Å", "Voronoi_volume_A3": 11.9}, "guest_to_neighbours_A": {"Cu": [2.51, 2.54, 2.54, 2.56, 2.57, 2.65, 2.65, 2.67, 2.67, 2.69, 2.69, 2.74, 3.11]}, "guest_Voronoi_volume_A3": 12.7, "largest_move_of_the_host_A": 0.15, "guest_Bader_charge_e": 1.4, "guest_Hirshfeld_moment_muB": 0.0, "segregation_energy_eV": -0.12}}, {"form": "in place of Cu, 0.7 Å from the plane", "such_places_per_nm2": 6.67, "r²SCAN": {"site_without_the_guest": {"neighbours": "12 Cu at a mean 2.55 Å", "Voronoi_volume_A3": 11.8}, "guest_to_neighbours_A": {"Cu": [2.56, 2.56, 2.56, 2.56, 2.57, 2.57, 2.59, 2.63, 2.63, 2.66, 2.66, 2.67]}, "guest_Voronoi_volume_A3": 12.5, "largest_move_of_the_host_A": 0.1, "guest_Bader_charge_e": 1.38, "guest_Hirshfeld_moment_muB": 0.0, "segregation_energy_eV": -0.1}}, {"form": "in place of Cu, 3.3 Å from the plane", "such_places_per_nm2": 6.67, "r²SCAN": {"site_without_the_guest": {"neighbours": "12 Cu at a mean 2.54 Å", "Voronoi_volume_A3": 11.5}, "guest_to_neighbours_A": {"Cu": [2.55, 2.55, 2.56, 2.56, 2.57, 2.59, 2.59, 2.59, 2.6, 2.6, 2.63, 2.63]}, "guest_Voronoi_volume_A3": 12.2, "largest_move_of_the_host_A": 0.09, "guest_Bader_charge_e": 1.39, "guest_Hirshfeld_moment_muB": 0.0, "segregation_energy_eV": -0.08}}, {"form": "in place of Cu, 3.0 Å from the plane (the tightest site)", "such_places_per_nm2": 6.67, "r²SCAN": {"site_without_the_guest": {"neighbours": "12 Cu at a mean 2.53 Å", "Voronoi_volume_A3": 11.4}, "guest_to_neighbours_A": {"Cu": [2.54, 2.54, 2.56, 2.56, 2.56, 2.57, 2.57, 2.58, 2.58, 2.6, 2.6, 2.63]}, "guest_Voronoi_volume_A3": 12.1, "largest_move_of_the_host_A": 0.1, "guest_Bader_charge_e": 1.39, "guest_Hirshfeld_moment_muB": 0.0, "segregation_energy_eV": 0.0}}], "lowest_form": {"segregation_energy_eV": {"r²SCAN": -0.31, "PBEsol": -0.32, "RPBE": -0.23}, "agreement": "The methods agree on the sign. In r²SCAN, PBEsol and RPBE the boundary binds the guest. They span 0.09 eV, or 28% of the largest."}, "cohesion": {"method": "The cell is parted at the weakest cut that was found for the clean boundary (others may be as weak) by 13 Å of vacuum, with a dipole correction, and relaxed. The change in the work of separation is the guest's energy on the faces less that in its lowest form at the boundary (Rice and Wang's measure), so a positive one strengthens it and a negative one embrittles it. This is ideal brittle parting, with no plasticity, and it matters only as far as the guest gathers there. r²SCAN relaxed 4 of the potential's forms on the faces.", "lab_check": "This sort passed its lab check, of the sign of a guest's effect on cohesion in metals. Most of those measurements are loose, and the size of the change is unchecked.", "with_the_guest_in_its_lowest_form_on_or_just_under_either_face": {"form": "in place of Cu, 2.0 Å beneath the outermost plane of a face", "r²SCAN": {"site_without_the_guest": {"neighbours": "12 Cu at a mean 2.53 Å", "Voronoi_volume_A3": 11.4}, "guest_to_neighbours_A": {"Cu": [2.42, 2.55, 2.55, 2.57, 2.57, 2.59, 2.59, 2.6, 2.6, 2.63, 2.64, 2.64]}, "guest_Voronoi_volume_A3": 12.1, "largest_move_of_the_host_A": 0.17, "guest_Bader_charge_e": 1.4, "guest_Hirshfeld_moment_muB": 0.0, "change_in_work_function_eV": -0.05, "segregation_energy_eV": -0.19}, "PBEsol": {"guest_Hirshfeld_moment_muB": 0.0}, "RPBE": {"guest_Hirshfeld_moment_muB": 0.0}, "change_in_work_of_separation_eV_per_guest": {"r²SCAN": 0.12, "PBEsol": 0.14, "RPBE": 0.07}, "at_this_coverage": {"r²SCAN": {"J_m2": 0.02, "percent_of_the_clean_work": 0.6}}, "agreement": "The methods agree on the sign. In r²SCAN, PBEsol and RPBE it raises the work of separation of the boundary. They span 0.07 eV, or 50% of the largest."}, "with_the_guest_left_where_that_cut_finds_it": {"form": "in place of Cu, 1.1 Å beneath the outermost plane of a face, though open to the vacuum", "r²SCAN": {"site_without_the_guest": {"neighbours": "9 Cu at a mean 2.52 Å"}, "guest_to_neighbours_A": {"Cu": [2.54, 2.54, 2.58, 2.58, 2.59, 2.59, 2.69, 2.7, 2.74]}, "largest_move_of_the_host_A": 0.09, "guest_Bader_charge_e": 1.31, "guest_Hirshfeld_moment_muB": 0.7, "change_in_work_function_eV": -0.04, "segregation_energy_eV": 0.12}, "PBEsol": {"guest_Hirshfeld_moment_muB": 0.0}, "RPBE": {"guest_Hirshfeld_moment_muB": 0.45}, "change_in_work_of_separation_eV_per_guest": {"r²SCAN": 0.43, "PBEsol": 0.46, "RPBE": 0.53}, "at_this_coverage": {"r²SCAN": {"J_m2": 0.06, "percent_of_the_clean_work": 2.2}}, "agreement": "The methods agree on the sign. In r²SCAN, PBEsol and RPBE it raises the work of this parting, which isn't the easiest. They span 0.10 eV, or 19% of the largest."}}, "structure": {"about": "The lowest form at the boundary, relaxed in r²SCAN, in Å, from the guest outwards. The boundary is normal to z.", "cell": [[10.113, 0.0, 0.0], [5.057, 11.859, 0.0], [0.0, 0.0, 24.108]], "atoms": "Ti 0.00 0.00 0.00; Cu 1.30 -1.93 -1.02; Cu -1.30 -1.93 -1.02; Cu -2.56 0.11 -0.09; Cu 2.56 0.11 -0.08; Cu -1.28 0.87 2.11; Cu 1.29 0.87 2.11; Cu -1.28 2.36 0.00; Cu 1.28 2.36 0.01; Cu -1.27 1.19 -2.17; Cu 1.27 1.19 -2.17; Cu 0.00 -1.24 2.53; Cu 0.00 -0.87 -2.79; Cu 0.00 -2.86 0.80; Cu 0.00 3.01 2.01; Cu -2.52 -1.24 2.46; Cu 2.52 -1.24 2.46; Cu -2.53 -0.85 -2.79; Cu 2.53 -0.85 -2.79; Cu 0.00 3.41 -1.88; Cu 2.53 -2.91 0.80; Cu -2.53 -2.91 0.80; Cu 0.00 -4.10 -1.29; Cu -3.80 -1.87 -0.97; Cu 3.80 -1.87 -0.97; Cu -3.80 0.86 2.06; Cu 3.80 0.86 2.07; Cu -2.53 3.03 2.01; Cu 2.54 3.03 2.01; Cu -3.80 2.37 0.00; Cu 3.80 2.37 0.00; Cu 3.80 1.20 -2.17; Cu -3.80 1.20 -2.17; Cu 0.00 1.87 4.13; Cu -1.27 -0.28 4.42; Cu 1.27 -0.28 4.42; Cu -1.26 -3.03 -3.23; Cu 1.27 -3.03 -3.23; Cu -2.53 3.43 -1.89; Cu 2.53 3.43 -1.89; Cu 0.00 4.68 0.35; Cu -1.26 -3.54 2.81; Cu 1.26 -3.54 2.81; Cu 0.00 2.29 -4.11; Cu 1.26 0.18 -4.63; Cu -1.26 0.18 -4.63; Cu 2.55 -4.12 -1.30; Cu -2.54 -4.12 -1.30; Cu 5.06 0.11 -0.08; Cu -2.54 1.88 4.13; Cu 2.54 1.88 4.13; Cu -1.26 -5.07 0.76; Cu 1.26 -5.07 0.76; Cu -2.53 4.68 0.34; Cu 2.54 4.68 0.34; Cu 0.00 -2.49 4.72; Cu -2.53 2.29 -4.12; Cu 2.53 2.29 -4.12; Cu 0.00 -1.93 -5.14; Cu -1.26 4.09 3.77; Cu 1.27 4.09 3.77; Cu -5.05 -1.25 2.47; Cu -3.79 -0.28 4.39; Cu 3.79 -0.28 4.39; Cu -3.79 -3.01 -3.21; Cu -5.05 -0.85 -2.79; Cu 2.53 -2.48 4.70; Cu -2.53 -2.48 4.70; Cu -5.06 -2.92 0.81; Cu -3.79 -3.55 2.82; Cu -1.25 5.61 -1.58; Cu 1.26 5.61 -1.58; Cu -3.79 0.18 -4.63; Cu 3.79 0.18 -4.63; Cu -1.26 4.48 -3.80; Cu 1.26 4.48 -3.80; Cu -2.53 -1.93 -5.13; Cu 2.53 -1.93 -5.13; Cu 5.06 3.03 2.01; Cu 0.00 -5.20 -3.52; Cu -3.79 -5.08 0.76; Cu 0.00 0.76 6.34; Cu 5.06 3.43 -1.89; Cu 0.00 -5.79 2.90; Cu 0.00 1.22 -6.47; Cu -5.06 -4.09 -1.29; Cu 3.80 4.09 3.78; Cu -2.53 -5.20 -3.52; Cu 2.53 -5.20 -3.52; Cu 5.06 1.87 4.11; Cu -1.26 2.94 6.03; Cu 1.27 2.95 6.03; Cu -2.53 0.76 6.33; Cu 2.54 0.76 6.34; Cu -1.26 -1.43 6.62; Cu 1.27 -1.43 6.62; Cu 5.06 4.68 0.34; Cu 5.06 2.29 -4.12; Cu -2.52 -5.79 2.90; Cu 2.53 -5.79 2.90; Cu -1.26 -4.13 -5.45; Cu 1.26 -4.13 -5.45; Cu 3.79 5.62 -1.58; Cu -1.26 -4.71 4.98; Cu 1.27 -4.71 4.98; Cu 3.79 4.48 -3.81; Cu 1.26 3.37 -6.03; Cu -1.26 3.37 -6.03; Cu 2.53 1.22 -6.47; Cu -2.53 1.22 -6.47; Cu 1.27 -0.83 -7.07; Cu -1.26 -0.83 -7.07; Cu -5.06 -2.48 4.70; Cu -5.05 -1.93 -5.13; Cu 0.00 5.09 5.60; Cu -6.32 -3.01 -3.21; Cu -3.80 2.95 6.03; Cu 3.80 2.95 6.04; Cu -3.79 -1.42 6.61; Cu 3.79 -1.42 6.62; Cu -6.32 -3.55 2.82; Cu -3.79 -4.12 -5.44; Cu 0.00 -3.63 6.94; Cu -3.79 -4.71 4.98; Cu 3.79 3.37 -6.04; Cu 0.00 -3.06 -7.36; Cu -2.52 5.10 5.60; Cu 0.00 5.55 -5.73; Cu 2.53 5.09 5.60; Cu -5.05 -5.20 -3.51; Cu -3.79 -0.83 -7.07; Cu 3.80 -0.83 -7.07; Cu 5.06 0.76 6.33; Cu -6.32 -5.08 0.76; Cu -2.53 -3.62 6.92; Cu 2.53 -3.62 6.92; Cu -5.05 -5.79 2.90; Cu 5.06 1.23 -6.47; Cu -2.53 -3.06 -7.35; Cu 2.53 -3.06 -7.35; Cu -2.53 5.55 -5.73; Cu 2.53 5.55 -5.73; Cu 6.32 4.09 3.78; Cu -1.26 1.82 8.26; Cu 1.27 1.82 8.26; Cu 0.00 -0.36 8.55; Cu 6.32 5.62 -1.58; Cu 6.32 4.48 -3.81; Cu -1.26 2.24 -8.29; Cu 1.27 2.24 -8.29; Cu 0.00 4.02 7.95; Cu -2.53 -0.36 8.54; Cu 2.53 -0.36 8.54; Cu 5.06 5.10 5.60; Cu 0.00 4.46 -7.95; Cu 0.00 0.25 -9.15; Cu -2.53 4.02 7.95; Cu 2.53 4.02 7.95; Cu -3.79 1.82 8.25; Cu 3.79 1.83 8.25; Cu -1.26 -2.54 8.85; Cu 1.27 -2.54 8.85; Cu -6.32 -4.12 -5.44; Cu -5.05 -3.62 6.92; Cu -6.32 -4.71 4.98; Cu 6.32 3.37 -6.04; Cu -1.26 -5.26 -7.67; Cu 1.27 -5.26 -7.67; Cu -3.79 2.24 -8.29; Cu 3.79 2.24 -8.29; Cu -5.06 -3.06 -7.35; Cu 5.06 5.55 -5.73; Cu -2.53 4.46 -7.95; Cu 2.53 4.46 -7.95; Cu -1.26 -5.73 7.44; Cu 1.27 -5.73 7.44; Cu -2.53 0.25 -9.15; Cu 2.53 0.25 -9.15; Cu -1.26 -1.99 -9.23; Cu 1.27 -1.99 -9.23; Cu -5.06 -0.36 8.54; Cu -3.79 -2.54 8.84; Cu 3.79 -2.54 8.85; Cu -3.79 -5.26 -7.66; Cu -3.79 -5.73 7.43; Cu -3.79 -1.99 -9.23; Cu 3.79 -1.99 -9.23; Cu 5.06 4.02 7.95; Cu 0.00 -4.70 9.28; Cu 5.06 4.46 -7.95; Cu 5.06 0.25 -9.15; Cu 0.00 -4.29 -9.58; Cu 0.00 2.88 10.17; Cu -1.26 0.68 10.48; Cu 1.27 0.68 10.48; Cu 0.00 3.30 -10.05; Cu -2.53 -4.69 9.27; Cu 2.53 -4.69 9.27; Cu -2.53 -4.29 -9.58; Cu 2.53 -4.29 -9.58; Cu -2.53 2.88 10.17; Cu 0.00 -1.47 10.77; Cu 2.53 2.88 10.17; Cu -2.53 3.30 -10.05; Cu 2.53 3.30 -10.05; Cu -2.53 -1.47 10.76; Cu 2.53 -1.47 10.76; Cu -3.79 0.68 10.48; Cu 3.79 0.68 10.48; Cu -1.26 5.12 9.89; Cu 1.26 5.12 9.89; Cu -6.32 -5.26 -7.66; Cu -6.32 -5.73 7.44; Cu -1.26 -0.46 -11.29; Cu 1.27 -0.46 -11.29; Cu -1.26 5.47 -10.00; Cu 1.27 5.47 -10.00; Cu 0.00 -2.63 -11.24; Cu -5.06 -4.69 9.27; Cu -5.06 -4.29 -9.58; Cu 5.06 2.88 10.17; Cu 5.06 3.30 -10.05; Cu 3.79 5.11 9.89; Cu -1.26 -3.69 11.10; Cu 1.27 -3.69 11.10; Cu -2.53 -2.63 -11.24; Cu 2.53 -2.63 -11.24; Cu 0.00 1.64 -11.72; Cu -3.79 -0.46 -11.29; Cu 3.79 -0.46 -11.29; Cu -5.05 -1.47 10.76; Cu 3.79 5.47 -10.00; Cu -2.53 1.64 -11.72; Cu 2.53 1.64 -11.72; Cu -3.79 -3.69 11.10; Cu -5.06 -2.63 -11.24; Cu -1.26 3.94 12.05; Cu 1.27 3.94 12.05; Cu 6.32 5.11 9.89; Cu 5.06 1.64 -11.72; Cu 6.32 5.47 -10.00; Cu 3.79 3.94 12.05; Cu 0.00 -5.67 11.96; Cu -6.32 -3.69 11.10; Cu -2.53 -5.67 11.96; Cu 2.53 -5.67 11.96; Cu 6.32 3.94 12.05; Cu -5.06 -5.67 11.96"}, "run_times": ["relaxations with the learned potential PET-MAD, which propose the guest's sites, 3 runs (108 to 248 atoms): 96 to 419 s each on 16 vCPUs (AMD EPYC).", "r²SCAN relaxation, 4 runs (108 to 109 atoms): 95 to 452 s each on 8 vCPUs (AMD EPYC).", "r²SCAN single point, with a search for lower electronic states, in the DFT code, 2 runs (108 atoms): 354 to 633 s each on 16 vCPUs (AMD EPYC).", "PBEsol stresses of the perfect crystal, for its lattice, in the DFT code (1 atoms): 4 s on 16 vCPUs (AMD EPYC).", "PBEsol single point, with a search for lower electronic states, in the DFT code, 2 runs (108 atoms): 319 to 601 s each on 8 vCPUs (AMD EPYC).", "RPBE stresses of the perfect crystal, for its lattice, in the DFT code (1 atoms): 5 s on 16 vCPUs (AMD EPYC).", "RPBE single point, with a search for lower electronic states, in the DFT code, 2 runs (108 atoms): 466 to 1,300 s each on 8 vCPUs (AMD EPYC).", "r²SCAN relaxation (248 atoms): 231 s on 16 vCPUs (AMD EPYC).", "r²SCAN relaxation, 6 runs (248 atoms): 375 to 2,312 s each on 32 vCPUs (AMD EPYC, Intel Xeon).", "r²SCAN relaxation, 6 runs (248 to 249 atoms): 15 to 55 s each on one H100.", "r²SCAN single point, with a search for lower electronic states, in the DFT code (248 atoms): 1,270 s on 32 vCPUs (Intel Xeon).", "r²SCAN single point, with a search for lower electronic states, in the DFT code, 9 runs (248 atoms): 59 to 125 s each on one H100.", "PBEsol single point, with a search for lower electronic states, in the DFT code, 3 runs (248 atoms): 42 to 64 s each on one H100.", "PBEsol single point, with a search for lower electronic states, in the DFT code, 2 runs (248 atoms): 46 to 56 s each on one H200.", "RPBE single point, with a search for lower electronic states, in the DFT code, 3 runs (248 atoms): 50 to 84 s each on one H100.", "RPBE single point, with a search for lower electronic states, in the DFT code, 2 runs (248 atoms): 44 to 61 s each on one H200.", "r²SCAN relaxation (248 atoms): 18 s on one H200.", "r²SCAN single point, with a search for lower electronic states, in the DFT code (248 atoms): 106 s on one H200."]}